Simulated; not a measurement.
{"series": "Selective deposition: Ru(cymene)(chd) [(1,3-cyclohexadiene)(p-cymene)ruthenium] on a layer of BuSH [butanethiol] on each surface", "what_changes": "the surface", "about": "These values are gathered from the members' own records, and the series may have further members that aren't given here. A pair of members is compared in the methods that have both. The methods disagree on it if two put it in opposite orders, each by more than any stated margin, and it's otherwise too close to tell if one is within that margin. Signs are counted likewise. A percentage is null where the mean size is within the margin. Agreement between methods doesn't show that they're right.", "quantities": [{"quantity": "the whole precursor's adsorption energy on the full layer, in eV", "methods_and_checks": ["Plane-wave PAW DFT on slabs in the DFT code. Learned potentials proposed the structures, r²SCAN+rVV10 converged them, and any other method is a single point on those. Energies have no zero-point terms. Each member has the fastest of its searched reactions, by transition-state theory at 250 °C and 10 Pa, so the sort can change along the series. A product can fall back until its by-product leaves, or until a further step uses it up, which is assumed to take a second. An H atom that splits off an arriving molecule on a metal is assumed not to return. The layer is one packing in a small periodic cell, on an ideal slab, and a missing molecule repeats in every cell. A real layer has a range of gaps, and boundaries and dirt, and can spread aside to make room. A co-reactant can also change it, as by hydrolysing a silane's remaining ligands. So these numbers don't say whether a real film grows. No barrier in a layer has been checked against a measurement. Forty cases on layers were searched again, from another seed and with twice the effort. In r²SCAN+rVV10, 76 bound states moved by 0.06 eV on average (5% of the binding), and three were lower by 0.2 to 0.9 eV. 126 reactions' tops moved by 0.15 eV (13% of their mean distance from the gas's level): 12 were lower by 0.2 to 1.3 eV, and 14 higher by 0.2 to 1.0. So the fastest rate at 250 °C moved over a hundredfold on 17 of 75 faces. Both searches share their potentials and their rules for sites, and can miss the same path. These are calculated steps on ideal slabs, and no forecast of whether or where a film grows, even where the methods agree. A rule that we built on such steps called 22 of 50 published cases of selective deposition rightly (44%), where always saying “no selectivity” gets 25."], "members": [{"member": "bare Cu(111)", "r²SCAN+rVV10": -0.54, "rev-vdW-DF2": -0.51, "optB88-vdW": -0.79}]}, {"quantity": "the energy of the fastest reaction's top on the full layer, from the reactants, in eV", "methods_and_checks": ["Plane-wave PAW DFT on slabs in the DFT code. Learned potentials proposed the structures, r²SCAN+rVV10 converged them, and any other method is a single point on those. Energies have no zero-point terms. Each member has the fastest of its searched reactions, by transition-state theory at 250 °C and 10 Pa, so the sort can change along the series. A product can fall back until its by-product leaves, or until a further step uses it up, which is assumed to take a second. An H atom that splits off an arriving molecule on a metal is assumed not to return. The layer is one packing in a small periodic cell, on an ideal slab, and a missing molecule repeats in every cell. A real layer has a range of gaps, and boundaries and dirt, and can spread aside to make room. A co-reactant can also change it, as by hydrolysing a silane's remaining ligands. So these numbers don't say whether a real film grows. No barrier in a layer has been checked against a measurement. Forty cases on layers were searched again, from another seed and with twice the effort. In r²SCAN+rVV10, 76 bound states moved by 0.06 eV on average (5% of the binding), and three were lower by 0.2 to 0.9 eV. 126 reactions' tops moved by 0.15 eV (13% of their mean distance from the gas's level): 12 were lower by 0.2 to 1.3 eV, and 14 higher by 0.2 to 1.0. So the fastest rate at 250 °C moved over a hundredfold on 17 of 75 faces. Both searches share their potentials and their rules for sites, and can miss the same path. These are calculated steps on ideal slabs, and no forecast of whether or where a film grows, even where the methods agree. A rule that we built on such steps called 22 of 50 published cases of selective deposition rightly (44%), where always saying “no selectivity” gets 25."], "members": [{"member": "bare Cu(111)", "note": "Ru(cymene)(chd) → C₁₆H₂₁Ru* + H*, by C–H scission. Its top is a constrained structure, and no saddle.", "r²SCAN+rVV10": 3.56, "rev-vdW-DF2": 3.51, "optB88-vdW": 3.02}]}, {"quantity": "the whole precursor's adsorption energy on the layer with one molecule missing, in eV", "methods_and_checks": ["Plane-wave PAW DFT on slabs in the DFT code. Learned potentials proposed the structures, r²SCAN+rVV10 converged them, and any other method is a single point on those. Energies have no zero-point terms. Each member has the fastest of its searched reactions, by transition-state theory at 250 °C and 10 Pa, so the sort can change along the series. A product can fall back until its by-product leaves, or until a further step uses it up, which is assumed to take a second. An H atom that splits off an arriving molecule on a metal is assumed not to return. The layer is one packing in a small periodic cell, on an ideal slab, and a missing molecule repeats in every cell. A real layer has a range of gaps, and boundaries and dirt, and can spread aside to make room. A co-reactant can also change it, as by hydrolysing a silane's remaining ligands. So these numbers don't say whether a real film grows. No barrier in a layer has been checked against a measurement. Forty cases on layers were searched again, from another seed and with twice the effort. In r²SCAN+rVV10, 76 bound states moved by 0.06 eV on average (5% of the binding), and three were lower by 0.2 to 0.9 eV. 126 reactions' tops moved by 0.15 eV (13% of their mean distance from the gas's level): 12 were lower by 0.2 to 1.3 eV, and 14 higher by 0.2 to 1.0. So the fastest rate at 250 °C moved over a hundredfold on 17 of 75 faces. Both searches share their potentials and their rules for sites, and can miss the same path. These are calculated steps on ideal slabs, and no forecast of whether or where a film grows, even where the methods agree. A rule that we built on such steps called 22 of 50 published cases of selective deposition rightly (44%), where always saying “no selectivity” gets 25."], "members": [{"member": "bare Cu(111)", "r²SCAN+rVV10": -0.76, "rev-vdW-DF2": -0.65, "optB88-vdW": -1.0}]}, {"quantity": "the energy of the fastest reaction's top on the layer with one molecule missing, from the reactants, in eV", "methods_and_checks": ["Plane-wave PAW DFT on slabs in the DFT code. Learned potentials proposed the structures, r²SCAN+rVV10 converged them, and any other method is a single point on those. Energies have no zero-point terms. Each member has the fastest of its searched reactions, by transition-state theory at 250 °C and 10 Pa, so the sort can change along the series. A product can fall back until its by-product leaves, or until a further step uses it up, which is assumed to take a second. An H atom that splits off an arriving molecule on a metal is assumed not to return. The layer is one packing in a small periodic cell, on an ideal slab, and a missing molecule repeats in every cell. A real layer has a range of gaps, and boundaries and dirt, and can spread aside to make room. A co-reactant can also change it, as by hydrolysing a silane's remaining ligands. So these numbers don't say whether a real film grows. No barrier in a layer has been checked against a measurement. Forty cases on layers were searched again, from another seed and with twice the effort. In r²SCAN+rVV10, 76 bound states moved by 0.06 eV on average (5% of the binding), and three were lower by 0.2 to 0.9 eV. 126 reactions' tops moved by 0.15 eV (13% of their mean distance from the gas's level): 12 were lower by 0.2 to 1.3 eV, and 14 higher by 0.2 to 1.0. So the fastest rate at 250 °C moved over a hundredfold on 17 of 75 faces. Both searches share their potentials and their rules for sites, and can miss the same path. These are calculated steps on ideal slabs, and no forecast of whether or where a film grows, even where the methods agree. A rule that we built on such steps called 22 of 50 published cases of selective deposition rightly (44%), where always saying “no selectivity” gets 25."], "members": [{"member": "bare Cu(111)", "note": "Ru(cymene)(chd) → C₁₆H₂₁Ru* + H*, by C–H scission.", "r²SCAN+rVV10": 1.89, "rev-vdW-DF2": 2.23, "optB88-vdW": 1.81}]}]}